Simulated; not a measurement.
{"material": "P6₃/mmc BN(0001) on Cmc2₁ Al₄CO₄(110)", "family": "junctions of semiconductors and insulators", "design": {"substrate": "Al4CO4", "film": "BN", "fit": 1}, "method": "One abrupt interface between two stoichiometric slabs in vacuum, at 0 K, with the film strained to the substrate. Indices are on the axes of each space group's standard setting. Each crystal was relaxed beforehand in r²SCAN+rVV10 in VASP. The learned potential PET-MAD ranked its faces and endings, and with D3 chose the arrangement, and but for magnetic metals and some other magnets set the film's thinning and inner displacements and each slab's far face, which DFT holds as they are. r²SCAN+rVV10 in our DFT code (PAW, 480 eV, dipole correction) relaxed up to 6 Å on each side of the interface, and the same atoms of each slab alone, for up to three pairs of endings. The values are those of the pair with the highest work of separation less the cost of its two cuts, which is the potential's less what the bare slabs gain in DFT. Band edges are those of the unstrained bulk crystals in HSE06, plus any spin–orbit shift from r²SCAN in VASP, lined up by the atoms' potentials in each slab's middle, and followed to the interface along any field there.", "check_against_measurements": {"summary": "The valence offsets were compared with published measurements on 103 pairs, whatever face was measured, and the conduction offsets on 40, many of them derived from measured gaps. They were 0.91 and 0.93 eV off (root mean square). Half of the valence offsets were within 0.38 eV, but 19 missed by over 1 eV, and the worst by 3.9 eV. Sorted afterwards, those with a face that is said to be made neutral by a partly filled plane, or with a warning of a field, did no better than predicting no change, and those with a gap of over 6 eV were about 1.2 eV off. The work and the dipole are unchecked. About a fifth of the library was added after this comparison: most of its magnets, ordered alloys and semimetals, every crystal of over 24 atoms, and those with Pr, Nd or a noble gas.", "properties": {"valence offset": {"bar": "missed, with a mean error in a change of 0.92 eV, against a bar of 0.35 and 1.76 for predicting no change", "least_change_taken_as_resolved": "0.95 eV"}, "conduction offset": {"bar": "missed, with a mean error in a change of 0.70 eV, against a bar of 0.35 and 1.42 for predicting no change", "least_change_taken_as_resolved": "0.95 eV"}}}, "warnings": ["Nothing tests how far the two crystals would react in time, or whether this interface could be grown. Other faces, endings or oxygen contents can give very different values."], "substrate": {"formula": "Al4CO4", "space_group": "Cmc2_1", "lattice_lengths_A": [5.732, 8.5, 9.073], "face": "(110)", "cells_in_the_ending": 1, "outer_planes_before_relaxing": "O, Al₂ at 0.7 Å, O at 1.2 Å, CO₂ at 1.8 Å", "on_the_relaxed_bare_face": "each element's outermost atom lies at a depth of 0.0 Å for O, 0.8 Å for Al and 1.8 Å for C", "hse06_gap_eV": 5.21, "r2scan_rvv10_gap_without_spin_orbit_coupling_eV": 4.27, "spin_orbit_coupling_included": false, "bare_ionisation_energy_eV": 7.4, "bare_electron_affinity_eV": 2.19}, "film": {"formula": "BN", "space_group": "P6_3/mmc", "lattice_lengths_A": [2.502, 2.502, 6.471], "face": "(0001)", "cells_in_the_ending": 1, "outer_planes_before_relaxing": "BN, BN at 3.2 Å", "on_the_relaxed_bare_face": "each element's outermost atom lies at a depth of 0.0 Å for N and 0.0 Å for B", "note": "The lattice lengths are the unstrained crystal's, and the bare levels the strained film's.", "hse06_gap_eV": 5.52, "r2scan_rvv10_gap_without_spin_orbit_coupling_eV": 4.72, "spin_orbit_coupling_included": false, "bare_ionisation_energy_eV": 7.12, "bare_electron_affinity_eV": 1.6}, "fit": "8 cells of BN(0001) on 1 of Al₄CO₄(110), with [11-20] along [1-10], in 46.5 Å² and 168 atoms; the film is strained by +4.7% and +2.4% in the plane and +0.4% along its normal", "values": {"valence_offset_eV": 0.6, "conduction_offset_eV": 0.91, "work_of_separation_J_per_m2": 0.4, "shortest_distance_across_A": 1.53, "interface_dipole_eV": 0.32, "alignment": "staggered (type II), with the lower conduction edge in Al₄CO₄ and the higher valence edge in BN"}, "standard_errors": {}, "definitions": {"valence_offset_eV": "The film's valence edge less the substrate's.", "conduction_offset_eV": "The film's conduction edge less the substrate's.", "work_of_separation_J_per_m2": "The energy to part the interface into two relaxed slabs, with the film still strained.", "shortest_distance_across_A": "The shortest distance between an atom of the substrate and one of the film.", "interface_dipole_eV": "How far joining raises the film's levels against the substrate's, from where a common vacuum level puts them."}, "search": ["the learned potential PET-MAD, with D3's dispersion, relaxed 32 placings, and has a work of separation of 0.30 J/m² for this one", "Al₄CO₄ ends, before relaxing and in one cell of its face, in O, Al₂ at 0.7 Å, O at 1.2 Å, CO₂ at 1.8 Å", "BN ends, before relaxing and in one cell of its face, in BN, BN at 3.2 Å"], "other_endings": [], "bonding": "shortest distance across 1.53 Å (B–O, the film's atom first); contacts within 1.17 times their covalent radii and 0.7 Å of both atoms' shortest: B–O 2.2 per nm² at 1.53 Å, N–Al 2.2 per nm² at 2.13 Å", "structure": {"cell_A": [[5.126, 0.0, 0.0], [0.0, 9.073, 0.0], [0.0, 0.0, 51.84]], "symbols": "O Al Al O C O O Al Al Al Al O O C O Al Al O O Al Al O C O O Al Al Al Al O O C O Al Al O O Al Al O C O O Al Al Al Al O O C O Al Al O O Al Al O C O O Al Al Al Al O O C O Al Al O B N B N B N B N B N B N B N B N B N B N B N B N B N B N B N B N B N B N B N B N B N B N B N B N B N B N B N B N B N B N B N B N B N B N B N B N B N B N B N B N B N B N B N B N B N B N B N B N", "substrate_atoms": 72, "positions_from_the_learned_potential_A": [[0.47, 2.81, 6.75], [4.39, 1.92, 7.57], [1.53, 3.63, 7.77], [4.77, 0.34, 8.04], [3.12, 2.97, 8.56], [3.07, 6.01, 8.7], [0.58, 4.89, 8.6], [1.47, 6.34, 9.15], [4.0, 4.62, 9.18], [4.9, 9.05, 9.71], [2.47, 1.87, 10.0], [3.26, 0.31, 10.39], [0.74, 1.4, 10.41], [0.73, 7.49, 10.42], [4.22, 4.81, 10.97], [2.17, 8.34, 11.39], [4.78, 6.43, 11.56], [2.46, 2.72, 11.58], [3.3, 7.24, 12.15], [0.98, 1.89, 12.16], [3.6, 3.8, 12.34], [1.6, 0.3, 12.77], [5.04, 2.94, 13.32], [5.04, 5.94, 13.33], [2.53, 4.84, 13.4], [3.31, 6.43, 13.74], [0.85, 4.53, 13.96], [1.71, 9.06, 14.54], [4.38, 1.9, 14.75], [0.03, 0.3, 15.1], [2.65, 1.41, 15.17], [2.66, 7.48, 15.17], [0.96, 4.84, 15.73], [4.09, 8.34, 16.14], [1.58, 6.43, 16.32], [4.4, 2.71, 16.35], [0.09, 7.24, 16.9], [2.91, 1.9, 16.93], [0.4, 3.8, 17.11], [3.53, 0.3, 17.52], [1.83, 2.94, 18.07], [1.84, 5.94, 18.08], [4.45, 4.84, 18.15], [0.11, 6.43, 18.49], [2.77, 4.53, 18.71], [3.63, 9.06, 19.29], [1.17, 1.9, 19.51], [1.96, 0.3, 19.85], [4.57, 1.41, 19.92], [4.58, 7.48, 19.93], [2.91, 4.82, 20.47], [0.9, 8.33, 20.9], [3.51, 6.42, 21.08], [1.18, 2.71, 21.09], [2.02, 7.24, 21.67], [4.83, 1.9, 21.68], [2.31, 3.81, 21.85], [0.36, 0.32, 22.28], [3.74, 2.95, 22.84], [3.74, 5.9, 22.81], [1.22, 4.8, 22.87], [2.02, 6.37, 23.26], [4.69, 4.54, 23.56], [0.53, 9.03, 24.04], [3.12, 1.78, 24.15], [4.05, 0.38, 24.62], [1.7, 1.07, 24.84], [1.33, 7.4, 24.67], [4.78, 4.87, 25.24], [2.75, 8.45, 25.38], [0.12, 6.42, 25.81], [3.87, 7.44, 26.29], [4.04, 4.28, 45.09], [0.19, 5.04, 45.09], [0.18, 5.01, 41.7], [4.03, 4.26, 41.7], [4.02, 4.27, 38.29], [0.18, 5.03, 38.29], [0.18, 5.04, 35.03], [4.03, 4.28, 35.03], [4.02, 4.28, 31.63], [0.18, 5.04, 31.63], [0.2, 4.95, 28.18], [4.04, 4.22, 28.26], [2.76, 2.01, 45.09], [4.04, 2.77, 45.09], [4.03, 2.75, 41.7], [2.75, 1.99, 41.7], [2.74, 2.0, 38.29], [4.02, 2.76, 38.29], [4.03, 2.77, 35.03], [2.75, 2.01, 35.03], [2.75, 2.01, 31.64], [4.03, 2.77, 31.64], [4.04, 2.72, 28.27], [2.76, 1.97, 28.28], [1.47, 4.28, 45.09], [2.75, 5.04, 45.09], [2.75, 5.01, 41.7], [1.47, 4.26, 41.7], [1.46, 4.27, 38.29], [2.74, 5.03, 38.29], [2.75, 5.04, 35.03], [1.46, 4.28, 35.03], [1.46, 4.28, 31.63], [2.74, 5.04, 31.63], [2.75, 4.99, 28.26], [1.48, 4.21, 28.25], [0.19, 2.01, 45.09], [1.47, 2.77, 45.09], [1.47, 2.75, 41.7], [0.18, 1.99, 41.7], [0.18, 2.0, 38.29], [1.46, 2.76, 38.29], [1.46, 2.77, 35.03], [0.18, 2.01, 35.03], [0.18, 2.01, 31.64], [1.46, 2.77, 31.63], [1.47, 2.72, 28.27], [0.2, 1.96, 28.26], [4.04, 8.82, 45.09], [0.19, 0.5, 45.09], [0.18, 0.48, 41.7], [4.03, 8.79, 41.7], [4.02, 8.81, 38.29], [0.18, 0.49, 38.29], [0.18, 0.5, 35.03], [4.03, 8.81, 35.03], [4.03, 8.81, 31.63], [0.18, 0.5, 31.63], [0.18, 0.46, 28.24], [4.04, 8.81, 28.28], [2.76, 6.55, 45.09], [4.04, 7.31, 45.09], [4.03, 7.28, 41.7], [2.75, 6.52, 41.7], [2.74, 6.54, 38.29], [4.02, 7.3, 38.29], [4.03, 7.3, 35.03], [2.75, 6.54, 35.03], [2.75, 6.55, 31.63], [4.03, 7.3, 31.63], [3.97, 7.3, 27.81], [2.73, 6.47, 28.25], [1.47, 8.82, 45.09], [2.75, 0.5, 45.09], [2.75, 0.48, 41.7], [1.47, 8.79, 41.7], [1.46, 8.81, 38.29], [2.74, 0.49, 38.29], [2.75, 0.5, 35.03], [1.46, 8.81, 35.03], [1.46, 8.81, 31.64], [2.74, 0.5, 31.64], [2.77, 0.46, 28.29], [1.48, 8.76, 28.17], [0.19, 6.55, 45.09], [1.47, 7.31, 45.09], [1.47, 7.28, 41.7], [0.18, 6.52, 41.7], [0.18, 6.54, 38.29], [1.46, 7.3, 38.29], [1.46, 7.3, 35.03], [0.18, 6.54, 35.03], [0.18, 6.55, 31.63], [1.46, 7.31, 31.63], [1.49, 7.23, 28.17], [0.22, 6.45, 27.91]], "relaxed_positions_A": [[0.47, 2.81, 6.75], [4.39, 1.92, 7.57], [1.53, 3.63, 7.77], [4.77, 0.34, 8.04], [3.12, 2.97, 8.56], [3.07, 6.01, 8.7], [0.58, 4.89, 8.6], [1.47, 6.34, 9.15], [4.0, 4.62, 9.18], [4.9, 9.05, 9.71], [2.47, 1.87, 10.0], [3.26, 0.31, 10.39], [0.74, 1.4, 10.41], [0.73, 7.49, 10.42], [4.22, 4.81, 10.97], [2.17, 8.34, 11.39], [4.78, 6.43, 11.56], [2.46, 2.72, 11.58], [3.3, 7.24, 12.15], [0.98, 1.89, 12.16], [3.6, 3.8, 12.34], [1.6, 0.3, 12.77], [5.04, 2.94, 13.32], [5.04, 5.94, 13.33], [2.53, 4.84, 13.4], [3.31, 6.43, 13.74], [0.85, 4.53, 13.96], [1.71, 9.06, 14.54], [4.38, 1.9, 14.75], [0.03, 0.3, 15.1], [2.65, 1.41, 15.17], [2.66, 7.48, 15.17], [0.96, 4.84, 15.73], [4.09, 8.34, 16.14], [1.58, 6.43, 16.32], [4.4, 2.71, 16.35], [0.09, 7.24, 16.9], [2.91, 1.9, 16.93], [0.4, 3.8, 17.11], [3.53, 0.3, 17.52], [1.83, 2.94, 18.07], [1.84, 5.94, 18.08], [4.45, 4.84, 18.15], [0.11, 6.43, 18.49], [2.77, 4.53, 18.71], [3.63, 9.06, 19.29], [1.17, 1.9, 19.51], [1.96, 0.3, 19.85], [4.57, 1.41, 19.92], [4.58, 7.48, 19.93], [2.89, 4.83, 20.47], [0.89, 8.33, 20.9], [3.5, 6.43, 21.09], [1.19, 2.71, 21.1], [2.01, 7.23, 21.67], [4.84, 1.9, 21.68], [2.31, 3.82, 21.85], [0.36, 0.32, 22.3], [3.74, 2.95, 22.84], [3.74, 5.91, 22.82], [1.22, 4.81, 22.86], [2.01, 6.37, 23.26], [4.69, 4.54, 23.55], [0.52, 9.03, 24.06], [3.11, 1.79, 24.16], [4.05, 0.39, 24.66], [1.69, 1.08, 24.85], [1.33, 7.4, 24.68], [4.78, 4.85, 25.24], [2.74, 8.45, 25.41], [0.12, 6.4, 25.81], [3.86, 7.41, 26.29], [4.03, 4.24, 44.79], [0.19, 5.0, 44.79], [0.18, 4.97, 41.41], [4.03, 4.21, 41.41], [4.02, 4.23, 37.99], [0.18, 4.99, 37.99], [0.18, 4.99, 34.74], [4.02, 4.24, 34.74], [4.02, 4.27, 31.48], [0.18, 5.03, 31.48], [0.19, 4.94, 28.18], [4.04, 4.22, 28.26], [2.75, 1.97, 44.79], [4.03, 2.73, 44.79], [4.03, 2.7, 41.41], [2.74, 1.95, 41.41], [2.74, 1.96, 37.99], [4.02, 2.72, 37.99], [4.02, 2.73, 34.74], [2.74, 1.97, 34.74], [2.74, 2.0, 31.49], [4.02, 2.76, 31.49], [4.04, 2.72, 28.27], [2.76, 1.96, 28.26], [1.47, 4.24, 44.79], [2.75, 5.0, 44.79], [2.74, 4.97, 41.41], [1.46, 4.21, 41.41], [1.46, 4.23, 37.99], [2.74, 4.99, 37.99], [2.74, 4.99, 34.74], [1.46, 4.24, 34.74], [1.46, 4.27, 31.48], [2.74, 5.03, 31.48], [2.75, 4.98, 28.25], [1.47, 4.21, 28.24], [0.19, 1.97, 44.79], [1.47, 2.73, 44.79], [1.46, 2.7, 41.41], [0.18, 1.95, 41.41], [0.18, 1.96, 37.99], [1.46, 2.72, 37.99], [1.46, 2.73, 34.74], [0.18, 1.97, 34.74], [0.18, 2.0, 31.48], [1.46, 2.76, 31.49], [1.48, 2.71, 28.25], [0.2, 1.96, 28.24], [4.03, 8.77, 44.79], [0.19, 0.46, 44.79], [0.18, 0.44, 41.41], [4.03, 8.75, 41.41], [4.02, 8.77, 37.99], [0.18, 0.45, 37.99], [0.18, 0.46, 34.74], [4.02, 8.77, 34.74], [4.03, 8.8, 31.48], [0.18, 0.49, 31.48], [0.19, 0.46, 28.22], [4.05, 8.8, 28.26], [2.75, 6.51, 44.79], [4.03, 7.27, 44.79], [4.03, 7.24, 41.41], [2.74, 6.48, 41.41], [2.74, 6.5, 37.99], [4.02, 7.26, 37.99], [4.02, 7.26, 34.74], [2.74, 6.5, 34.74], [2.74, 6.54, 31.47], [4.02, 7.29, 31.48], [3.98, 7.28, 27.81], [2.74, 6.47, 28.25], [1.47, 8.77, 44.79], [2.75, 0.46, 44.79], [2.74, 0.44, 41.41], [1.46, 8.75, 41.41], [1.46, 8.77, 37.99], [2.74, 0.45, 37.99], [2.74, 0.46, 34.74], [1.46, 8.77, 34.74], [1.46, 8.8, 31.48], [2.74, 0.49, 31.48], [2.78, 0.46, 28.26], [1.49, 8.75, 28.14], [0.19, 6.51, 44.79], [1.47, 7.27, 44.79], [1.46, 7.24, 41.41], [0.18, 6.48, 41.41], [0.18, 6.5, 37.99], [1.46, 7.26, 37.99], [1.46, 7.26, 34.74], [0.18, 6.5, 34.74], [0.17, 6.54, 31.48], [1.46, 7.29, 31.47], [1.5, 7.22, 28.17], [0.23, 6.45, 27.93]], "largest_force_eV_per_A": 0.133}, "notes_on_the_results": {"warnings": ["In the slab of BN, the elements' potentials have shifted from the bulk's by amounts that differ by 0.33 eV, and their mean places its edges."]}, "run_times": ["structure search with the learned potential PET-MAD and D3 (168 atoms): 898 s on 16 vCPUs (AMD EPYC).", "r²SCAN+rVV10 potentials and edges of a bulk crystal in our DFT code, 2 runs (4 to 18 atoms): 3 to 7 s each on 16 vCPUs (AMD EPYC).", "HSE06 band edges of a bulk crystal in our DFT code, 2 runs (4 to 18 atoms): 4 to 10 s each on 16 vCPUs (AMD EPYC).", "r²SCAN+rVV10 relaxation of a slab in our DFT code, 3 runs (72 to 168 atoms): 32 to 454 s each on 16 vCPUs (AMD EPYC, Intel Xeon).", "r²SCAN+rVV10 single point of a slab in our DFT code, 3 runs (72 to 168 atoms): 24 to 91 s each on 16 vCPUs (AMD EPYC)."]}